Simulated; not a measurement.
{"material": "P-62m CaP(10-10) on I-42m Cu₂CdSnTe₄(101)", "family": "junctions of semiconductors and insulators", "design": {"substrate": "Cu2CdSnTe4", "film": "CaP", "fit": 1}, "method": "One abrupt interface between two stoichiometric slabs in vacuum, at 0 K, with the film strained to the substrate. Indices are on the axes of each space group's standard setting. Each crystal was relaxed beforehand in r²SCAN+rVV10 in VASP. The learned potential PET-MAD ranked its faces and endings, and with D3 chose the arrangement, and but for magnetic metals and some other magnets set the film's thinning and inner displacements and each slab's far face, which DFT holds as they are. r²SCAN+rVV10 in our DFT code (PAW, 480 eV, dipole correction) relaxed up to 6 Å on each side of the interface, and the same atoms of each slab alone, for up to three pairs of endings. The values are those of the pair with the highest work of separation less the cost of its two cuts, which is the potential's less what the bare slabs gain in DFT. Band edges are those of the unstrained bulk crystals in HSE06, plus any spin–orbit shift from r²SCAN in VASP, lined up by the atoms' potentials in each slab's middle, and followed to the interface along any field there.", "check_against_measurements": {"summary": "The valence offsets were compared with published measurements on 103 pairs, whatever face was measured, and the conduction offsets on 40, many of them derived from measured gaps. They were 0.91 and 0.93 eV off (root mean square). Half of the valence offsets were within 0.38 eV, but 19 missed by over 1 eV, and the worst by 3.9 eV. Sorted afterwards, those with a face that is said to be made neutral by a partly filled plane, or with a warning of a field, did no better than predicting no change, and those with a gap of over 6 eV were about 1.2 eV off. The work and the dipole are unchecked. About a fifth of the library was added after this comparison: most of its magnets, ordered alloys and semimetals, every crystal of over 24 atoms, and those with Pr, Nd or a noble gas.", "properties": {"valence offset": {"bar": "missed, with a mean error in a change of 0.92 eV, against a bar of 0.35 and 1.76 for predicting no change", "least_change_taken_as_resolved": "0.95 eV"}, "conduction offset": {"bar": "missed, with a mean error in a change of 0.70 eV, against a bar of 0.35 and 1.42 for predicting no change", "least_change_taken_as_resolved": "0.95 eV"}}}, "known_limit": "Our DFT code often warns that a k-mesh, which is shifted off Γ, lacks the crystal's symmetry. For 107 bulk crystals with that warning, the HSE06 gaps were within 0.1 eV of VASP's. Its effect on the slabs is untested.", "warnings": ["Spin–orbit coupling may close or invert Cu₂CdSnTe₄'s gap, which these edges don't allow for, so they may be out by a few tenths of an eV.", "Nothing tests how far the two crystals would react in time, or whether this interface could be grown. Other faces, endings or oxygen contents can give very different values."], "caution": "Some of these results are doubtful; see the notes after them.", "substrate": {"formula": "Cu2CdSnTe4", "space_group": "I-42m", "lattice_lengths_A": [6.214, 6.214, 12.35], "face": "(101)", "cells_in_the_ending": 1, "outer_planes_before_relaxing": "Te, Sn at 0.6 Å, Te at 1.2 Å, Cu at 2.0 Å", "on_the_relaxed_bare_face": "each element's outermost atom lies at a depth of 0.0 Å for Te, 1.1 Å for Sn, 1.8 Å for Cu and 3.2 Å for Cd", "hse06_gap_eV": 0.51, "r2scan_rvv10_gap_without_spin_orbit_coupling_eV": 0.17, "spin_orbit_coupling_included": true, "bare_ionisation_energy_eV": 5.11, "bare_electron_affinity_eV": 4.6}, "film": {"formula": "CaP", "space_group": "P-62m", "lattice_lengths_A": [7.626, 7.626, 5.704], "face": "(10-10)", "cells_in_the_ending": 1, "outer_planes_before_relaxing": "CaP₂, Ca at 0.3 Å, Ca₂P₂ at 2.4 Å", "on_the_relaxed_bare_face": "each element's outermost atom lies at a depth of 0.0 Å for Ca and 0.0 Å for P", "note": "The lattice lengths are the unstrained crystal's, and the bare levels the strained film's.", "hse06_gap_eV": 1.03, "r2scan_rvv10_gap_without_spin_orbit_coupling_eV": 0.59, "spin_orbit_coupling_included": false, "bare_ionisation_energy_eV": 3.31, "bare_electron_affinity_eV": 2.28}, "fit": "3 cells of CaP(10-10) on 3 of Cu₂CdSnTe₄(101), with [1-210] along [11-1], in 128.9 Å² and 240 atoms; the film is strained by −0.4% and −0.8% in the plane and +0.5% along its normal", "values": {"valence_offset_eV": 0.05, "conduction_offset_eV": 0.56, "work_of_separation_J_per_m2": 1.26, "shortest_distance_across_A": 2.5, "interface_dipole_eV": -1.75, "alignment": "between types I and II, as the two valence edges are nearly level"}, "standard_errors": {"valence_offset_eV": 0.06, "conduction_offset_eV": 0.06, "interface_dipole_eV": 0.06}, "definitions": {"valence_offset_eV": "The film's valence edge less the substrate's.", "conduction_offset_eV": "The film's conduction edge less the substrate's.", "work_of_separation_J_per_m2": "The energy to part the interface into two relaxed slabs, with the film still strained.", "shortest_distance_across_A": "The shortest distance between an atom of the substrate and one of the film.", "interface_dipole_eV": "How far joining raises the film's levels against the substrate's, from where a common vacuum level puts them.", "standard_errors": "Rough allowances for tied endings, a field in a slab, charge in r²SCAN's bands or a semimetal's gap on the k-mesh. They aren't statistical, and leave out the method's own error."}, "search": ["the learned potential PET-MAD, with D3's dispersion, relaxed 32 placings of 2 pairs of endings, and has a work of separation of 1.31 J/m² for this one", "Cu₂CdSnTe₄ ends, before relaxing and in one cell of its face, in Te, Sn at 0.6 Å, Te at 1.2 Å, Cu at 2.0 Å", "CaP ends, before relaxing and in one cell of its face, in CaP₂, Ca at 0.3 Å, Ca₂P₂ at 2.4 Å"], "other_endings": ["in the same DFT with Cu₂CdSnTe₄ ending in Cu, Te at 0.8 Å, Cd at 1.4 Å, Te at 2.0 Å, which ranks 0.15 J/m² behind: valence offset −0.06 eV, conduction offset +0.46 eV, dipole −1.93 eV and work of separation 1.11 J/m², with a bare ionisation energy of 5.18 eV for Cu₂CdSnTe₄ and P–Cu nearest across (its joined cell's furthest atom, of Cu, moved 1.52 Å; less sure, for a field in a slab, next to no gap in the joined cell, states deep in a bare slab's gap, a rearranged joined cell and a rearranged bare slab)"], "bonding": "shortest distance across 2.50 Å (P–Te, the film's atom first); contacts within 1.17 times their covalent radii and 0.7 Å of both atoms' shortest: P–Te 0.8 per nm² at 2.50 Å, P–Sn 2.3 per nm² at 2.64–2.83 Å, Ca–Te 6.2 per nm² at 2.97–3.34 Å, Ca–Sn 2.3 per nm² at 3.17–3.48 Å, Ca–Cu 0.8 per nm² at 3.48 Å", "structure": {"cell_A": [[-3.107, 6.913, 0.0], [-15.534, -6.913, 0.0], [0.0, 0.0, 60.48]], "symbols": "Cu Te Cd Te Cu Te Sn Te Cu Te Cd Te Cu Te Sn Te Cu Te Cd Te Cu Te Sn Te Cu Te Cd Te Cu Te Sn Te Cu Te Cd Te Cu Te Sn Te Cu Te Cd Te Cu Te Sn Te Cu Te Cd Te Cu Te Sn Te Cu Te Cd Te Cu Te Sn Te Cu Te Cd Te Cu Te Sn Te Cu Te Cd Te Cu Te Sn Te Cu Te Cd Te Cu Te Sn Te Cu Te Cd Te Cu Te Sn Te Ca P P Ca Ca Ca P P Ca P P Ca Ca P P Ca Ca Ca P P Ca P P Ca Ca P P Ca Ca Ca P P Ca P P Ca Ca P P Ca Ca Ca P P Ca P P Ca Ca P P Ca Ca Ca P P Ca P P Ca Ca P P Ca Ca Ca P P Ca P P Ca Ca P P Ca Ca Ca P P Ca P P Ca Ca P P Ca Ca Ca P P Ca P P Ca Ca P P Ca Ca Ca P P Ca P P Ca Ca P P Ca Ca Ca P P Ca P P Ca Ca P P Ca Ca Ca P P Ca P P Ca Ca P P Ca Ca Ca P P Ca P P Ca", "substrate_atoms": 96, "positions_from_the_learned_potential_A": [[-5.93, -1.01, 7.46], [-10.38, 0.39, 6.59], [-5.61, 2.09, 8.15], [-4.8, 4.84, 8.46], [-3.33, -0.04, 8.99], [-7.81, 1.74, 9.89], [-9.3, 4.05, 10.51], [-4.68, -0.6, 11.11], [-6.21, 1.29, 11.9], [-10.86, 3.18, 12.67], [-6.21, 5.45, 13.28], [-7.75, 0.81, 13.9], [-9.32, 2.69, 14.67], [-7.78, 4.58, 15.47], [-6.21, -0.07, 16.06], [-10.89, 2.19, 16.65], [-6.21, 4.09, 17.45], [-4.65, 5.97, 18.22], [-9.32, 1.33, 18.84], [-7.75, 3.6, 19.45], [-6.21, -1.43, 20.22], [-10.89, 0.46, 21.02], [-6.21, 2.72, 21.61], [-4.67, 4.98, 22.2], [-3.03, 0.03, 22.97], [-7.82, 1.83, 23.66], [-9.41, 4.05, 24.4], [-4.63, -0.65, 24.83], [-6.04, 1.38, 25.4], [-10.76, 3.17, 26.61], [-6.24, 5.45, 27.1], [-7.35, 0.56, 27.42], [-2.83, 5.9, 7.46], [-4.16, 0.39, 6.59], [-14.93, -4.82, 8.15], [-14.12, -2.07, 8.46], [-15.76, -0.04, 8.99], [-1.6, 1.74, 9.89], [-3.08, 4.05, 10.51], [-17.11, -0.6, 11.11], [-15.53, -5.62, 11.9], [-4.65, 3.18, 12.67], [-15.53, -1.47, 13.28], [-1.54, 0.81, 13.9], [-3.11, 2.69, 14.67], [-17.1, -2.33, 15.47], [-3.11, 6.84, 16.06], [-4.67, 2.19, 16.65], [-15.53, -2.83, 17.45], [-13.97, -0.94, 18.22], [-3.11, 1.33, 18.84], [-17.07, -3.31, 19.45], [-3.11, 5.48, 20.22], [-4.67, 0.46, 21.02], [-15.53, -4.19, 21.61], [-13.99, -1.93, 22.2], [-15.53, -0.01, 23.04], [-1.49, 1.93, 23.8], [-2.92, 4.32, 24.27], [-17.06, -0.37, 25.21], [-15.53, -5.38, 25.95], [-4.67, 3.34, 26.29], [-17.0, -1.96, 27.63], [-2.18, 1.13, 27.33], [-12.15, -1.01, 7.46], [-16.59, 0.39, 6.59], [-11.82, 2.09, 8.15], [-7.91, -2.07, 8.46], [-9.54, -0.04, 8.99], [-14.02, 1.74, 9.89], [-12.4, -2.86, 10.51], [-10.89, -0.6, 11.11], [-12.43, 1.29, 11.9], [-13.97, -3.74, 12.67], [-9.32, -1.47, 13.28], [-13.97, 0.81, 13.9], [-12.43, -4.22, 14.67], [-10.89, -2.33, 15.47], [-12.43, -0.07, 16.06], [-13.99, -4.72, 16.65], [-9.32, -2.83, 17.45], [-7.75, -0.94, 18.22], [-15.53, 1.33, 18.84], [-10.86, -3.31, 19.45], [-12.43, -1.43, 20.22], [-17.1, 0.46, 21.02], [-12.43, 2.72, 21.61], [-7.78, -1.93, 22.2], [-9.37, -0.1, 22.99], [-13.98, 1.9, 23.82], [-12.59, -2.8, 24.61], [-10.82, -0.62, 25.01], [-12.34, 1.35, 25.81], [-14.17, -3.42, 27.01], [-9.28, -1.52, 27.23], [-14.24, 0.9, 27.41], [-12.84, -4.83, 53.89], [-15.28, -3.6, 53.85], [-12.13, -2.2, 53.85], [-12.13, 0.52, 53.61], [-10.54, -3.03, 51.63], [-14.15, -1.9, 51.7], [-16.3, 0.13, 51.74], [-14.24, 1.04, 51.75], [-12.21, 0.68, 49.62], [-15.26, -3.54, 49.48], [-12.19, -2.17, 49.47], [-12.72, -5.08, 49.32], [-14.28, -1.62, 47.42], [-16.81, -0.08, 47.27], [-13.74, 1.29, 47.26], [-10.66, -2.76, 47.1], [-12.1, 0.44, 45.05], [-12.62, -5.32, 45.05], [-14.76, -3.3, 45.05], [-12.69, -2.4, 45.05], [-10.66, -2.76, 43.0], [-16.81, -0.08, 42.84], [-13.74, 1.29, 42.83], [-14.28, -1.62, 42.68], [-12.72, -5.08, 40.78], [-15.26, -3.54, 40.63], [-12.19, -2.17, 40.62], [-12.21, 0.69, 40.46], [-10.55, -3.01, 38.41], [-14.17, -1.86, 38.41], [-16.31, 0.16, 38.41], [-14.24, 1.06, 38.41], [-12.21, 0.69, 36.36], [-15.26, -3.54, 36.2], [-12.19, -2.17, 36.19], [-12.72, -5.08, 36.04], [-14.28, -1.66, 34.14], [-16.81, -0.09, 34.0], [-13.76, 1.29, 34.03], [-10.65, -2.77, 33.83], [-12.06, 0.37, 31.98], [-12.63, -5.36, 31.81], [-14.73, -3.38, 31.71], [-12.69, -2.44, 31.76], [-10.68, -2.81, 29.72], [-16.8, -0.23, 29.6], [-13.64, 1.31, 29.81], [-14.23, -1.5, 29.46], [-2.49, -0.22, 53.89], [-4.93, 1.01, 53.85], [-1.77, 2.41, 53.85], [-17.31, -1.79, 53.61], [-15.72, -5.33, 51.63], [-3.79, 2.71, 51.7], [-5.94, 4.74, 51.74], [-3.88, 5.65, 51.75], [-17.38, -1.62, 49.62], [-4.9, 1.07, 49.48], [-1.83, 2.44, 49.47], [-2.37, -0.47, 49.32], [-3.92, 2.98, 47.42], [-6.46, 4.53, 47.27], [-3.38, 5.9, 47.26], [-15.83, -5.07, 47.1], [-17.28, -1.86, 45.05], [-2.26, -0.71, 45.05], [-4.4, 1.31, 45.05], [-2.33, 2.21, 45.05], [-15.83, -5.07, 43.0], [-6.46, 4.53, 42.84], [-3.38, 5.9, 42.83], [-3.92, 2.98, 42.68], [-2.37, -0.47, 40.78], [-4.9, 1.07, 40.63], [-1.83, 2.44, 40.62], [-17.39, -1.61, 40.46], [-15.73, -5.32, 38.41], [-3.81, 2.74, 38.41], [-5.96, 4.77, 38.41], [-3.89, 5.66, 38.41], [-17.39, -1.61, 36.36], [-4.9, 1.07, 36.2], [-1.83, 2.44, 36.19], [-2.37, -0.47, 36.04], [-3.91, 2.98, 34.12], [-6.45, 4.56, 33.98], [-3.38, 5.89, 34.01], [-15.84, -5.09, 33.81], [-17.24, -1.95, 31.88], [-2.24, -0.66, 31.74], [-4.39, 1.37, 31.69], [-2.3, 2.2, 31.69], [-15.67, -5.13, 29.47], [-6.62, 4.6, 29.53], [-3.31, 5.86, 29.78], [-3.88, 3.1, 29.32], [-7.66, -2.52, 53.89], [-10.1, -1.3, 53.85], [-6.95, 0.11, 53.85], [-6.95, 2.82, 53.61], [-5.36, -0.73, 51.63], [-8.97, 0.4, 51.7], [-11.12, 2.43, 51.74], [-9.06, 3.35, 51.75], [-7.03, 2.99, 49.62], [-10.08, -1.23, 49.48], [-7.01, 0.14, 49.47], [-7.54, -2.78, 49.32], [-9.1, 0.68, 47.42], [-11.63, 2.22, 47.27], [-8.56, 3.59, 47.26], [-5.48, -0.46, 47.1], [-6.93, 2.75, 45.05], [-7.44, -3.02, 45.05], [-9.58, -0.99, 45.05], [-7.51, -0.1, 45.05], [-5.48, -0.46, 43.0], [-11.63, 2.22, 42.84], [-8.56, 3.59, 42.83], [-9.1, 0.68, 42.68], [-7.55, -2.78, 40.78], [-10.08, -1.23, 40.63], [-7.01, 0.14, 40.62], [-7.03, 3.0, 40.46], [-5.37, -0.71, 38.41], [-8.99, 0.44, 38.41], [-11.14, 2.46, 38.41], [-9.07, 3.36, 38.41], [-7.03, 3.0, 36.36], [-10.08, -1.23, 36.2], [-7.01, 0.14, 36.19], [-7.54, -2.78, 36.04], [-9.11, 0.71, 34.18], [-11.66, 2.24, 34.08], [-8.55, 3.63, 34.05], [-5.48, -0.42, 33.8], [-6.92, 2.77, 31.84], [-7.46, -2.92, 31.92], [-9.6, -0.97, 31.78], [-7.58, -0.01, 31.82], [-5.63, -0.42, 29.75], [-11.76, 2.31, 30.01], [-8.6, 3.76, 29.82], [-9.33, 1.02, 29.55]], "relaxed_positions_A": [[-5.93, -1.01, 7.46], [-10.38, 0.39, 6.59], [-5.61, 2.09, 8.15], [-4.8, 4.84, 8.46], [-3.33, -0.04, 8.99], [-7.81, 1.74, 9.89], [-9.3, 4.05, 10.51], [-4.68, -0.6, 11.11], [-6.21, 1.29, 11.9], [-10.86, 3.18, 12.67], [-6.21, 5.45, 13.28], [-7.75, 0.81, 13.9], [-9.32, 2.69, 14.67], [-7.78, 4.58, 15.47], [-6.21, -0.07, 16.06], [-10.89, 2.19, 16.65], [-6.21, 4.09, 17.45], [-4.65, 5.97, 18.22], [-9.32, 1.33, 18.84], [-7.75, 3.6, 19.45], [-6.21, -1.43, 20.22], [-10.89, 0.46, 21.02], [-6.21, 2.72, 21.61], [-4.67, 4.98, 22.2], [-3.01, 0.06, 22.95], [-7.83, 1.84, 23.66], [-9.39, 4.09, 24.38], [-4.61, -0.62, 24.82], [-6.05, 1.38, 25.36], [-10.71, 3.15, 26.6], [-6.26, 5.42, 27.09], [-7.33, 0.52, 27.41], [-2.83, 5.9, 7.46], [-4.16, 0.39, 6.59], [-14.93, -4.82, 8.15], [-14.12, -2.07, 8.46], [-15.76, -0.04, 8.99], [-1.6, 1.74, 9.89], [-3.08, 4.05, 10.51], [-17.11, -0.6, 11.11], [-15.53, -5.62, 11.9], [-4.65, 3.18, 12.67], [-15.53, -1.47, 13.28], [-1.54, 0.81, 13.9], [-3.11, 2.69, 14.67], [-17.1, -2.33, 15.47], [-3.11, 6.84, 16.06], [-4.67, 2.19, 16.65], [-15.53, -2.83, 17.45], [-13.97, -0.94, 18.22], [-3.11, 1.33, 18.84], [-17.07, -3.31, 19.45], [-3.11, 5.48, 20.22], [-4.67, 0.46, 21.02], [-15.53, -4.19, 21.61], [-13.99, -1.93, 22.2], [-15.53, -0.01, 23.04], [-1.46, 1.93, 23.82], [-2.93, 4.31, 24.26], [-17.07, -0.41, 25.26], [-15.51, -5.38, 25.99], [-4.65, 3.3, 26.28], [-17.08, -1.94, 27.73], [-2.18, 1.12, 27.34], [-12.15, -1.01, 7.46], [-16.59, 0.39, 6.59], [-11.82, 2.09, 8.15], [-7.91, -2.07, 8.46], [-9.54, -0.04, 8.99], [-14.02, 1.74, 9.89], [-12.4, -2.86, 10.51], [-10.89, -0.6, 11.11], [-12.43, 1.29, 11.9], [-13.97, -3.74, 12.67], [-9.32, -1.47, 13.28], [-13.97, 0.81, 13.9], [-12.43, -4.22, 14.67], [-10.89, -2.33, 15.47], [-12.43, -0.07, 16.06], [-13.99, -4.72, 16.65], [-9.32, -2.83, 17.45], [-7.75, -0.94, 18.22], [-15.53, 1.33, 18.84], [-10.86, -3.31, 19.45], [-12.43, -1.43, 20.22], [-17.1, 0.46, 21.02], [-12.43, 2.72, 21.61], [-7.78, -1.93, 22.2], [-9.35, -0.09, 22.97], [-13.97, 1.88, 23.82], [-12.58, -2.82, 24.59], [-10.79, -0.64, 25.0], [-12.27, 1.33, 25.77], [-14.05, -3.46, 27.02], [-9.25, -1.55, 27.21], [-14.17, 0.86, 27.36], [-12.85, -4.81, 53.91], [-15.29, -3.59, 53.87], [-12.13, -2.18, 53.87], [-12.14, 0.53, 53.63], [-10.54, -3.02, 51.66], [-14.16, -1.89, 51.72], [-16.3, 0.14, 51.77], [-14.24, 1.06, 51.77], [-12.21, 0.7, 49.64], [-15.26, -3.52, 49.5], [-12.19, -2.15, 49.5], [-12.73, -5.07, 49.35], [-14.28, -1.61, 47.44], [-16.82, -0.07, 47.29], [-13.75, 1.3, 47.28], [-10.66, -2.75, 47.13], [-12.11, 0.46, 45.07], [-12.62, -5.31, 45.07], [-14.77, -3.28, 45.07], [-12.7, -2.39, 45.07], [-10.66, -2.75, 43.02], [-16.82, -0.07, 42.86], [-13.75, 1.3, 42.85], [-14.28, -1.61, 42.7], [-12.73, -5.07, 40.8], [-15.26, -3.53, 40.65], [-12.19, -2.15, 40.64], [-12.22, 0.71, 40.48], [-10.56, -3.0, 38.43], [-14.18, -1.85, 38.43], [-16.32, 0.17, 38.43], [-14.25, 1.07, 38.43], [-12.22, 0.71, 36.38], [-15.26, -3.52, 36.22], [-12.19, -2.15, 36.21], [-12.73, -5.07, 36.06], [-14.29, -1.63, 34.15], [-16.82, -0.08, 34.02], [-13.76, 1.31, 34.04], [-10.66, -2.75, 33.83], [-12.08, 0.41, 31.97], [-12.63, -5.34, 31.8], [-14.74, -3.35, 31.72], [-12.72, -2.41, 31.77], [-10.69, -2.76, 29.75], [-16.8, -0.18, 29.69], [-13.66, 1.35, 29.76], [-14.26, -1.5, 29.46], [-2.49, -0.2, 53.91], [-4.93, 1.02, 53.87], [-1.78, 2.43, 53.87], [-17.32, -1.77, 53.63], [-15.72, -5.32, 51.66], [-3.8, 2.72, 51.72], [-5.95, 4.75, 51.77], [-3.89, 5.66, 51.77], [-17.39, -1.61, 49.64], [-4.91, 1.08, 49.5], [-1.84, 2.45, 49.5], [-2.37, -0.46, 49.35], [-3.93, 3.0, 47.44], [-6.46, 4.54, 47.29], [-3.39, 5.91, 47.28], [-15.84, -5.05, 47.13], [-17.29, -1.85, 45.07], [-2.27, -0.7, 45.07], [-4.41, 1.32, 45.07], [-2.34, 2.22, 45.07], [-15.84, -5.05, 43.02], [-6.46, 4.54, 42.86], [-3.39, 5.91, 42.85], [-3.93, 3.0, 42.7], [-2.37, -0.46, 40.8], [-4.91, 1.08, 40.65], [-1.84, 2.45, 40.64], [-17.39, -1.6, 40.48], [-15.73, -5.3, 38.43], [-3.82, 2.76, 38.43], [-5.96, 4.78, 38.43], [-3.89, 5.68, 38.43], [-17.39, -1.6, 36.38], [-4.91, 1.08, 36.22], [-1.84, 2.45, 36.21], [-2.37, -0.46, 36.06], [-3.92, 3.0, 34.13], [-6.46, 4.57, 34.0], [-3.39, 5.9, 34.02], [-15.85, -5.07, 33.81], [-17.25, -1.94, 31.88], [-2.27, -0.65, 31.71], [-4.39, 1.38, 31.7], [-2.31, 2.21, 31.71], [-15.68, -5.07, 29.46], [-6.63, 4.61, 29.57], [-3.31, 5.88, 29.74], [-3.92, 3.1, 29.33], [-7.67, -2.51, 53.91], [-10.11, -1.28, 53.87], [-6.96, 0.12, 53.87], [-6.96, 2.83, 53.63], [-5.37, -0.71, 51.66], [-8.98, 0.42, 51.72], [-11.13, 2.44, 51.77], [-9.07, 3.36, 51.77], [-7.03, 3.0, 49.64], [-10.09, -1.22, 49.5], [-7.01, 0.15, 49.5], [-7.55, -2.76, 49.35], [-9.1, 0.69, 47.44], [-11.64, 2.24, 47.29], [-8.57, 3.61, 47.28], [-5.48, -0.44, 47.13], [-6.93, 2.76, 45.07], [-7.45, -3.0, 45.07], [-9.59, -0.98, 45.07], [-7.52, -0.08, 45.07], [-5.48, -0.44, 43.02], [-11.64, 2.24, 42.86], [-8.57, 3.61, 42.85], [-9.1, 0.69, 42.7], [-7.55, -2.76, 40.8], [-10.09, -1.22, 40.65], [-7.01, 0.15, 40.64], [-7.04, 3.01, 40.48], [-5.38, -0.7, 38.43], [-9.0, 0.45, 38.43], [-11.14, 2.48, 38.43], [-9.07, 3.37, 38.43], [-7.04, 3.01, 36.38], [-10.09, -1.22, 36.22], [-7.01, 0.15, 36.21], [-7.55, -2.76, 36.06], [-9.11, 0.73, 34.19], [-11.67, 2.25, 34.1], [-8.55, 3.64, 34.07], [-5.48, -0.42, 33.81], [-6.92, 2.76, 31.86], [-7.47, -2.92, 31.92], [-9.61, -0.94, 31.8], [-7.6, -0.01, 31.85], [-5.63, -0.43, 29.77], [-11.77, 2.34, 30.0], [-8.61, 3.75, 29.88], [-9.33, 1.03, 29.54]], "largest_force_eV_per_A": 0.023}, "notes_on_the_results": {"warnings": ["The slab of CaP carries a field, by which its levels are put 0.43 eV higher at the interface than in its middle. The values are less sure for that.", "Alone, the slab of CaP has states deep in its gap, as a face that isn't fully reconstructed does. Its bare levels, the dipole and the work may therefore be far from a real surface's, and so may the line-up where the crystals hardly bond.", "The joined cell has next to no gap in r²SCAN, so the offsets depend on how the states there are filled.", "The joined cell has rearranged, moving an atom of Sn in Cu₂CdSnTe₄ by 1.7 Å, and another search could end elsewhere.", "The crystals have begun to react or mix, and the values include that. These atoms have lost at least half of their shortest bonds to their own crystal, and are bonded to the other: 1 Te of Cu₂CdSnTe₄ (from Sn to P)."]}, "run_times": ["structure search with the learned potential PET-MAD and D3 (240 atoms): 412 s on 16 vCPUs (AMD EPYC).", "r²SCAN+rVV10 potentials and edges of a bulk crystal in our DFT code, 2 runs (8 to 12 atoms): 6 to 8 s each on 16 vCPUs (AMD EPYC).", "HSE06 band edges of a bulk crystal in our DFT code, 2 runs (8 to 12 atoms): 13 to 22 s each on 16 vCPUs (AMD EPYC, Intel Xeon).", "r²SCAN+rVV10 relaxation of a slab in our DFT code, 5 runs (96 to 240 atoms): 188 to 1,474 s each on 16 vCPUs (AMD EPYC, Intel Xeon).", "r²SCAN+rVV10 single point of a slab in our DFT code, 2 runs (240 atoms): 593 to 856 s each on 60 vCPUs (Intel Xeon).", "r²SCAN+rVV10 single point of a slab in our DFT code, 3 runs (96 to 144 atoms): 145 to 323 s each on 16 vCPUs (AMD EPYC, Intel Xeon)."]}